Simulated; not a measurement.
{"material": "Fm-3m NbN(100) on I-42m Cu₂ZnSiTe₄(001)", "family": "metals on semiconductors and insulators", "design": {"substrate": "Cu2ZnSiTe4", "film": "NbN", "fit": 1}, "method": "One abrupt interface between two stoichiometric slabs in vacuum, at 0 K, with the film strained to the substrate. Indices are on the axes of each space group's standard setting. Each crystal was relaxed beforehand in r²SCAN+rVV10 in VASP. The learned potential PET-MAD ranked its faces and endings, and with D3 chose the arrangement, and but for magnetic metals and some other magnets set the film's thinning and inner displacements and each slab's far face, which DFT holds as they are. r²SCAN+rVV10 in our DFT code (PAW, 480 eV, dipole correction) relaxed up to 6 Å on each side of the interface, and the same atoms of each slab alone, for up to three pairs of endings. The values are those of the pair with the highest work of separation less the cost of its two cuts, which is the potential's less what the bare slabs gain in DFT. Band edges are those of the unstrained bulk crystals in HSE06, plus any spin–orbit shift from r²SCAN in VASP, lined up by the atoms' potentials in each slab's middle, and followed to the interface along any field there.", "check_against_measurements": {"summary": "The barriers were compared with published measurements on 249 pairs, whatever face was measured and with a pair's two barriers related by its measured gap, and were 0.45 eV off for electrons and 0.53 for holes (root mean square), with the largest misses on wide gaps. Their differences between two substrates under one metal beat predicting none, though for electrons only narrowly without the gaps of over 5 eV, but those between two metals on one substrate didn't: they were 0.44 eV off against 0.38, though 70% of those measured at 0.2 eV or more had the right sign. The works were compared with those of 62 pairs, mostly from liquid drops on ceramics or glass and then raised by 28% (the median by which the solid metals' calculated surface energies exceed their liquids' measured surface tensions), and were 0.76 J/m² too high on average, most of all on nitrides, SiC and diamond, and their differences were worse than predicting none (1.04 against 0.54 J/m²). The dipole is unchecked. Where two metals' barriers were calculated to differ by 0.65 eV or more, the measured difference was typically a third of that, so a ranking of metals is the calculation's, and may not hold in real contacts. The 25 electron barriers that were calculated at 0.6 eV or less, with 1.5 eV or more for holes, were 0.5 eV too low on average. About a fifth of the library was added after this comparison: most of its magnets, ordered alloys and semimetals, every crystal of over 24 atoms, and those with Pr, Nd or a noble gas. Eleven electron barriers with those metals, seven of them Cr's, were then 0.77 eV off, or 0.43 without Cr on BN, which was 2.2 eV too low. Three more were stopped unfinished.", "properties": {"electron barrier": {"bar": "missed, with an error in a change of substrate of 0.63 eV, against a bar of 0.40 and 1.31 for predicting no change", "least_change_taken_as_resolved": "0.65 eV"}, "hole barrier": {"bar": "missed, with an error in a change of substrate of 0.80 eV, against a bar of 0.40 and 1.71 for predicting no change", "least_change_taken_as_resolved": "0.8 eV"}}, "failed": {"a barrier's change between two metals on one substrate": "an error of 0.44 eV, against a bar of 0.40 and 0.38 for predicting no change", "work of separation": "an error in a change of 1.04 J/m², against a bar of 0.45 and 0.54 for predicting no change"}}, "warnings": ["Nothing tests how far the two crystals would react in time, or whether this interface could be grown. Other faces, endings or oxygen contents can give very different values."], "caution": "Some of these results are doubtful; see the notes after them.", "substrate": {"formula": "Cu2ZnSiTe4", "space_group": "I-42m", "lattice_lengths_A": [5.952, 5.952, 11.845], "face": "(001)", "cells_in_the_ending": 1, "outer_planes_before_relaxing": "Cu, Te₂ at 1.4 Å, ZnSi at 3.0 Å (the cut goes through a plane of Cu₂, and leaves it partly filled, with Cu)", "on_the_relaxed_bare_face": "each element's outermost atom lies at a depth of 0.0 Å for Cu, 0.2 Å for Te, 1.7 Å for Zn and 1.8 Å for Si", "hse06_gap_eV": 0.88, "r2scan_rvv10_gap_without_spin_orbit_coupling_eV": 0.5, "spin_orbit_coupling_included": true, "bare_ionisation_energy_eV": 4.71, "bare_electron_affinity_eV": 3.83}, "film": {"formula": "NbN", "space_group": "Fm-3m", "lattice_lengths_A": [4.404, 4.404, 4.404], "face": "(100)", "cells_in_the_ending": 1, "outer_planes_before_relaxing": "NbN, NbN at 2.2 Å", "on_the_relaxed_bare_face": "each element's outermost atom lies at a depth of 0.0 Å for N and 0.4 Å for Nb", "note": "The lattice lengths are the unstrained crystal's, and the bare levels the strained film's.", "bare_work_function_eV": 3.33}, "fit": "4 cells of NbN(100) on 1 of Cu₂ZnSiTe₄(001), with [01-1] along [100], in 35.4 Å² and 80 atoms; the film is strained by −4.4% and −4.4% in the plane and +1.8% along its normal", "values": {"electron_barrier_eV": 0.09, "hole_barrier_eV": 0.79, "work_of_separation_J_per_m2": 0.88, "shortest_distance_across_A": 1.96, "interface_dipole_eV": -0.6}, "standard_errors": {"electron_barrier_eV": 0.2, "hole_barrier_eV": 0.2, "interface_dipole_eV": 0.2}, "definitions": {"electron_barrier_eV": "The substrate's conduction edge less the Fermi level.", "hole_barrier_eV": "The Fermi level less the substrate's valence edge.", "work_of_separation_J_per_m2": "The energy to part the interface into two relaxed slabs, with the film still strained.", "shortest_distance_across_A": "The shortest distance between an atom of the substrate and one of the film.", "interface_dipole_eV": "How far joining raises the film's levels against the substrate's, from where a common vacuum level puts them.", "standard_errors": "Rough allowances for tied endings, a field in a slab, charge in r²SCAN's bands or a semimetal's gap on the k-mesh. They aren't statistical, and leave out the method's own error."}, "search": ["the learned potential PET-MAD, with D3's dispersion, relaxed 32 placings, and has a work of separation of 1.08 J/m² for this one", "Cu₂ZnSiTe₄ ends, before relaxing and in one cell of its face, in Cu, Te₂ at 1.4 Å, ZnSi at 3.0 Å (the cut goes through a plane of Cu₂, and leaves it partly filled, with Cu)", "NbN ends, before relaxing and in one cell of its face, in NbN, NbN at 2.2 Å"], "other_endings": [], "bonding": "shortest distance across 1.96 Å (N–Cu, the film's atom first); contacts within 1.17 times their covalent radii and 0.7 Å of both atoms' shortest: N–Cu 2.8 per nm² at 1.96 Å, Nb–Te 5.6 per nm² at 3.21 Å", "structure": {"cell_A": [[5.952, 0.0, 0.0], [0.0, 5.952, 0.0], [0.0, 0.0, 50.4]], "symbols": "Cu Te Te Zn Si Te Te Cu Cu Te Te Zn Si Te Te Cu Cu Te Te Zn Si Te Te Cu Cu Te Te Zn Si Te Te Cu Nb N Nb N Nb N Nb N Nb N Nb N Nb N Nb N Nb N Nb N Nb N Nb N Nb N Nb N Nb N Nb N Nb N Nb N Nb N Nb N Nb N Nb N Nb N Nb N", "substrate_atoms": 32, "positions_from_the_learned_potential_A": [[2.96, 0.04, 7.41], [1.22, 4.36, 7.55], [4.75, 1.61, 7.55], [2.97, 2.97, 9.05], [5.95, 5.95, 9.12], [4.49, 4.51, 10.65], [1.46, 1.44, 10.65], [5.95, 2.98, 12.08], [2.98, 5.95, 12.08], [4.42, 1.54, 13.5], [1.54, 4.42, 13.5], [5.95, 5.95, 15.04], [2.98, 2.98, 15.04], [1.54, 1.54, 16.58], [4.42, 4.42, 16.58], [2.98, 5.95, 18.0], [5.95, 2.98, 18.0], [1.44, 4.51, 19.43], [4.51, 1.44, 19.43], [2.98, 2.98, 20.96], [5.95, 5.95, 20.96], [4.51, 4.51, 22.5], [1.44, 1.44, 22.5], [5.95, 2.98, 23.92], [2.98, 5.95, 23.92], [4.43, 1.54, 25.36], [1.53, 4.41, 25.36], [5.95, 5.95, 26.88], [2.97, 2.97, 26.89], [1.67, 1.38, 28.41], [4.27, 4.57, 28.41], [5.95, 2.97, 29.33], [5.95, 2.96, 42.66], [4.46, 4.45, 42.99], [4.45, 4.46, 40.73], [5.94, 2.97, 40.46], [5.94, 2.97, 38.26], [4.45, 4.46, 38.26], [4.41, 4.42, 36.15], [0.03, 3.02, 35.84], [0.03, 3.01, 33.57], [4.41, 4.42, 33.84], [4.45, 4.46, 31.56], [5.95, 2.98, 31.29], [2.97, 2.96, 42.66], [1.48, 4.45, 42.99], [1.48, 4.46, 40.73], [2.97, 2.97, 40.46], [2.96, 2.97, 38.26], [1.48, 4.46, 38.26], [1.52, 4.51, 36.15], [2.92, 2.93, 35.87], [2.93, 2.93, 33.58], [1.52, 4.5, 33.84], [1.49, 4.47, 31.62], [2.97, 2.97, 31.37], [5.95, 5.94, 42.66], [4.46, 1.48, 42.99], [4.45, 1.48, 40.73], [5.94, 5.95, 40.46], [5.94, 5.95, 38.26], [4.45, 1.48, 38.26], [4.5, 1.53, 36.15], [5.9, 5.91, 35.86], [5.91, 5.91, 33.56], [4.49, 1.52, 33.83], [4.46, 1.48, 31.62], [5.95, 5.95, 31.31], [2.97, 5.94, 42.66], [1.48, 1.48, 42.99], [1.48, 1.48, 40.73], [2.97, 5.95, 40.46], [2.96, 5.95, 38.26], [1.48, 1.48, 38.26], [1.43, 1.45, 36.15], [3.01, 0.05, 35.87], [3.0, 0.03, 33.59], [1.44, 1.44, 33.84], [1.48, 1.48, 31.56], [2.97, 5.95, 31.36]], "relaxed_positions_A": [[2.96, 0.04, 7.41], [1.22, 4.36, 7.55], [4.75, 1.61, 7.55], [2.97, 2.97, 9.05], [5.95, 5.95, 9.12], [4.49, 4.51, 10.65], [1.46, 1.44, 10.65], [5.95, 2.98, 12.08], [2.98, 5.95, 12.08], [4.42, 1.54, 13.5], [1.54, 4.42, 13.5], [5.95, 5.95, 15.04], [2.98, 2.98, 15.04], [1.54, 1.54, 16.58], [4.42, 4.42, 16.58], [2.98, 5.95, 18.0], [5.95, 2.98, 18.0], [1.44, 4.51, 19.43], [4.51, 1.44, 19.43], [2.98, 2.98, 20.96], [5.95, 5.95, 20.96], [4.51, 4.51, 22.5], [1.44, 1.44, 22.5], [5.95, 2.98, 23.92], [2.98, 5.95, 23.92], [4.42, 1.54, 25.34], [1.53, 4.41, 25.34], [5.95, 5.95, 26.87], [2.98, 2.98, 26.89], [1.66, 1.39, 28.41], [4.3, 4.56, 28.41], [5.95, 2.98, 29.37], [5.96, 2.97, 43.12], [4.47, 4.46, 43.44], [4.46, 4.46, 41.18], [5.95, 2.97, 40.91], [5.95, 2.98, 38.72], [4.46, 4.46, 38.72], [4.47, 4.46, 36.51], [0.0, 2.98, 35.89], [0.0, 2.98, 33.69], [4.46, 4.47, 33.9], [4.45, 4.47, 31.62], [5.95, 2.98, 31.33], [2.98, 2.97, 43.12], [1.49, 4.46, 43.44], [1.49, 4.46, 41.18], [2.98, 2.97, 40.91], [2.98, 2.98, 38.72], [1.49, 4.46, 38.72], [1.49, 4.46, 36.51], [2.98, 2.98, 35.9], [2.98, 2.98, 33.7], [1.49, 4.46, 33.92], [1.5, 4.49, 31.72], [2.98, 2.98, 31.37], [5.96, 5.94, 43.12], [4.47, 1.48, 43.44], [4.46, 1.49, 41.18], [5.95, 5.95, 40.91], [5.95, 5.95, 38.72], [4.46, 1.49, 38.72], [4.46, 1.49, 36.51], [5.95, 5.95, 35.9], [5.95, 5.95, 33.7], [4.47, 1.49, 33.92], [4.45, 1.47, 31.72], [5.95, 5.95, 31.34], [2.98, 5.94, 43.12], [1.49, 1.48, 43.44], [1.49, 1.49, 41.18], [2.98, 5.95, 40.91], [2.98, 5.95, 38.72], [1.49, 1.49, 38.72], [1.49, 1.49, 36.51], [2.98, -0.0, 35.91], [2.98, 0.0, 33.7], [1.49, 1.49, 33.91], [1.5, 1.48, 31.62], [2.98, 5.95, 31.37]], "largest_force_eV_per_A": 0.046}, "notes_on_the_results": {"known_limit": "Against measurements of liquid metals on crystals with a gap, this method's works of separation did worse than predicting no change. They are those of ideal, clean faces, and can be many times the measured ones, above all on diamond, SiC and nitrides. Our DFT code often warns that a k-mesh, which is shifted off Γ, lacks the crystal's symmetry. For 107 bulk crystals with that warning, the HSE06 gaps were within 0.1 eV of VASP's. Its effect on the slabs is untested. ", "warnings": ["Cu₂ZnSiTe₄'s bare levels, and so the dipole, are those of its partly filled plane, and may be far from a real surface's. So may the line-up, where the crystals hardly bond.", "The Fermi level has reached r²SCAN's own conduction band, whose carriers hold it back, so the barriers are less sure. The edges are read just behind the relaxed atoms.", "Alone, the slab of Cu₂ZnSiTe₄ has rearranged, moving an atom of Cu by 1.2 Å. Its bare levels are that slab's, and the work is measured against it.", "In the joined cell, through much of the slab of NbN, some distances between neighbours have changed by about 0.5 Å beyond any strain, so it may no longer have the structure that is named."]}, "run_times": ["structure search with the learned potential PET-MAD and D3 (80 atoms): 110 s on 16 vCPUs (AMD EPYC).", "r²SCAN+rVV10 potentials and edges of a bulk crystal in our DFT code (8 atoms): 8 s on 16 vCPUs (AMD EPYC).", "HSE06 band edges of a bulk crystal in our DFT code (8 atoms): 17 s on 16 vCPUs (AMD EPYC).", "r²SCAN+rVV10 relaxation of a slab in our DFT code, 4 runs (32 to 80 atoms): 69 to 1,753 s each on 16 vCPUs (AMD EPYC, Intel Xeon).", "r²SCAN+rVV10 single point of a slab in our DFT code, 3 runs (32 to 80 atoms): 47 to 417 s each on 16 vCPUs (AMD EPYC, Intel Xeon)."]}